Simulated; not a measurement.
{"formula": "BaPtAgSn2", "space_group": "P4/nmm", "property": "orbital make-up of the electronic states", "method": {"name": "r²SCAN, with Löwdin's projections of the states", "program": "our DFT code", "known_error": "In our tests on 61 crystals, our DFT code and VASP agreed within 0.05 eV on a centre and 1 point on a share nine times in ten, but another choice of orbitals often changes a share by 10 to 60% of itself, and typically moves a centre by 0.1 eV, or by 0.3 for an early metal's d and 0.7 for a metal's p."}, "notes": ["Our DFT code projects the states on free atoms' orbitals, made orthogonal by Löwdin's method, and our own script averages over energy, so counts and shares are approximate.", "A shell's centre is the mean energy of the middle 80% of its filled states, over all its element's atoms, and its marks are the means around their 10% and 90% points. Its count includes its share of the bonds, so a formally empty shell has one too.", "Energies are from the Fermi level, and states are counted down to −12 eV, or −17 for Ba 5p, Sn 5s and Sn 5p. A shell may have gaps between its marks, so its centre is a mean and needn't be a level. Weight in a distant band can pull a mark far out, and the centre too.", "Densities of states are of both spins, and are converged to about 5%, except beside narrow peaks and in dips. Those at the Fermi level are averaged over about 0.1 eV, so beside a steep edge they take in its tail.", "The rest of the states lies in shells that aren't named, such as most elements' outer s, or in no orbital, as between the atoms. Most metals' empty p shells aren't projected on, so their neighbours' counts and shares take in part of that weight.", "The empty d shell of Ba is projected on for the shares, and not for the counts.", "The d shell of Ba is wide enough to take in part of the neighbours' states, so its weight at the Fermi level can be too high.", "These states are calculated without spin–orbit coupling, which would split Ba 5p, Pt 5d and Sn 5p."], "structure": {"origin_choice": 2, "cell": {"a": 4.808, "c": 10.966}, "sites": [["Ba", "2c", 0.25, 0.25, 0.2496], ["Pt", "2c", 0.25, 0.25, 0.6161], ["Ag", "2a", 0.75, 0.25, 0], ["Sn", "2b", 0.75, 0.25, 0.5], ["Sn", "2c", 0.25, 0.25, 0.8611]], "relaxed_in": "r²SCAN", "starting_structure": "a guess, made by putting other elements into another crystal's structure, and relaxing or resizing it with learned potentials"}, "values": {"filled_shells": {"Ba 5p": {"electrons_per_atom": 6.0, "centre_eV": -13.44, "lower_mark_eV": -13.6, "upper_mark_eV": -12.8}, "Pt 5d": {"electrons_per_atom": 9.1, "centre_eV": -3.4, "lower_mark_eV": -4.8, "upper_mark_eV": -2.0}, "Ag 4d": {"electrons_per_atom": 9.8, "centre_eV": -4.85, "lower_mark_eV": -5.3, "upper_mark_eV": -4.1}, "Sn 5s": {"electrons_per_atom": 1.6, "centre_eV": -7.34, "lower_mark_eV": -9.2, "upper_mark_eV": -2.3}, "Sn 5p": {"electrons_per_atom": 3.1, "centre_eV": -2.57, "lower_mark_eV": -6.0, "upper_mark_eV": -0.4}}, "states_at_the_fermi_level_per_eV_per_atom": 0.45, "mean_states_per_eV_per_atom_in_ranges_from_the_fermi_level": {"−1.5 to 0 eV": 0.54, "−0.3 to 0 eV": 0.46, "0 to 0.3 eV": 0.43, "0 to 1.5 eV": 0.35}, "shares_at_the_fermi_level_percent": {"Sn 5p": 52, "Ba 5d": 22, "Pt 5d": 11, "Sn 5s": 3, "Ag 4d": 3, "the rest": 8}, "states_at_the_fermi_level_per_eV_per_atom_of_its_element": {"Ba 5d": 0.5, "Pt 5d": 0.25, "Ag 4d": 0.073, "Sn 5s": 0.039, "Sn 5p": 0.59}}, "ground_state": {"method": "r²SCAN", "program": "our DFT code", "energy_above_hull_meV_per_atom": 0, "magnetic_order": "none"}, "notes_on_the_results": {"notes": ["Within 1.5 eV of the Fermi level the density of states, per eV and atom and averaged over about 0.1 eV, is highest (0.64) at −0.50 eV. It stays above half of that from −2.33 to +1.08 eV, which reaches beyond those 1.5 eV. Within 1.5 eV of the Fermi level it is lowest (0.20) at the upper end of that range."]}, "run_times": {"this_property": ["Our DFT code, r²SCAN single point with density of states, 2 runs (10 atoms, 256 k-points, 1,176-point k-mesh for the density of states): 18 to 20 s each on 16 vCPUs (AMD EPYC).", "Of these, the runs added for the analysis of the shells (methods run: r²SCAN) used 5.3 vCPU-minutes.", "Of these, the runs added for the analysis of the Fermi level (methods run: r²SCAN) used 4.8 vCPU-minutes.", "A calculation may also rest on runs that weren't added for it."]}}